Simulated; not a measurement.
{"material": "Fm-3m SrCl₂(110) on C2/c PrNbO₄(110)", "family": "junctions of semiconductors and insulators", "design": {"substrate": "PrNbO4", "film": "SrCl2", "fit": 1}, "method": "One abrupt interface between two stoichiometric slabs in vacuum, at 0 K, with the film strained to the substrate. Indices are on the axes of each space group's standard setting. Each crystal was relaxed beforehand in r²SCAN+rVV10 in VASP. The learned potential PET-MAD ranked its faces and endings, and with D3 chose the arrangement, and but for magnetic metals and some other magnets set the film's thinning and inner displacements and each slab's far face, which DFT holds as they are. r²SCAN+rVV10 in our DFT code (PAW, 480 eV, dipole correction) relaxed up to 6 Å on each side of the interface, and the same atoms of each slab alone, for up to three pairs of endings. The values are those of the pair with the highest work of separation less the cost of its two cuts, which is the potential's less what the bare slabs gain in DFT. Band edges are those of the unstrained bulk crystals in HSE06, plus any spin–orbit shift from r²SCAN in VASP, lined up by the atoms' potentials in each slab's middle, and followed to the interface along any field there.", "check_against_measurements": {"summary": "The valence offsets were compared with published measurements on 103 pairs, whatever face was measured, and the conduction offsets on 40, many of them derived from measured gaps. They were 0.91 and 0.93 eV off (root mean square). Half of the valence offsets were within 0.38 eV, but 19 missed by over 1 eV, and the worst by 3.9 eV. Sorted afterwards, those with a face that is said to be made neutral by a partly filled plane, or with a warning of a field, did no better than predicting no change, and those with a gap of over 6 eV were about 1.2 eV off. The work and the dipole are unchecked. About a fifth of the library was added after this comparison: most of its magnets, ordered alloys and semimetals, every crystal of over 24 atoms, and those with Pr, Nd or a noble gas.", "properties": {"valence offset": {"bar": "missed, with a mean error in a change of 0.92 eV, against a bar of 0.35 and 1.76 for predicting no change", "least_change_taken_as_resolved": "0.95 eV"}, "conduction offset": {"bar": "missed, with a mean error in a change of 0.70 eV, against a bar of 0.35 and 1.42 for predicting no change", "least_change_taken_as_resolved": "0.95 eV"}}}, "known_limit": "Our DFT code often warns that a k-mesh, which is shifted off Γ, lacks the crystal's symmetry. For 107 bulk crystals with that warning, the HSE06 gaps were within 0.1 eV of VASP's. Its effect on the slabs is untested.", "warnings": ["The 4f electrons of Pr are held in the core, as for a trivalent atom, by pslibrary's PAW files with an added f projector that was set by agreement with VASP.", "In real PrNbO₄, 4f levels can lie inside this gap, which may then be narrower by over 1 eV, with a higher valence edge, and neither code has them.", "Nothing tests how far the two crystals would react in time, or whether this interface could be grown. Other faces, endings or oxygen contents can give very different values."], "caution": "Some of these results are doubtful; see the notes after them.", "substrate": {"formula": "PrNbO4", "space_group": "C2/c", "lattice_lengths_A": [7.299, 11.378, 5.19], "face": "(110)", "cells_in_the_ending": 1, "outer_planes_before_relaxing": "PrO, O at 0.5 Å, O at 0.8 Å, NbO at 1.4 Å", "on_the_relaxed_bare_face": "each element's outermost atom lies at a depth of 0.0 Å for O, 0.4 Å for Pr and 1.3 Å for Nb", "hse06_gap_eV": 5.24, "r2scan_rvv10_gap_without_spin_orbit_coupling_eV": 4.17, "spin_orbit_coupling_included": true, "bare_ionisation_energy_eV": 5.89, "bare_electron_affinity_eV": 0.65}, "film": {"formula": "SrCl2", "space_group": "Fm-3m", "lattice_lengths_A": [6.962, 6.962, 6.962], "face": "(110)", "cells_in_the_ending": 1, "outer_planes_before_relaxing": "SrCl₂, SrCl₂ at 2.5 Å", "on_the_relaxed_bare_face": "each element's outermost atom lies at a depth of 0.0 Å for Cl and 0.3 Å for Sr", "note": "The lattice lengths are the unstrained crystal's, and the bare levels the strained film's.", "hse06_gap_eV": 6.65, "r2scan_rvv10_gap_without_spin_orbit_coupling_eV": 5.85, "spin_orbit_coupling_included": true, "bare_ionisation_energy_eV": 7.34, "bare_electron_affinity_eV": 0.69}, "fit": "3 cells of SrCl₂(110) on 3 of PrNbO₄(110), with [001] along [1-12], in 98.3 Å² and 216 atoms; the film is strained by +0.3% and −4.7% in the plane and +2.8% along its normal", "values": {"valence_offset_eV": -0.28, "conduction_offset_eV": 1.13, "work_of_separation_J_per_m2": 0.98, "shortest_distance_across_A": 2.38, "interface_dipole_eV": 1.17, "alignment": "straddling (type I), with the lower conduction edge in PrNbO₄ and the higher valence edge in PrNbO₄"}, "standard_errors": {}, "definitions": {"valence_offset_eV": "The film's valence edge less the substrate's.", "conduction_offset_eV": "The film's conduction edge less the substrate's.", "work_of_separation_J_per_m2": "The energy to part the interface into two relaxed slabs, with the film still strained.", "shortest_distance_across_A": "The shortest distance between an atom of the substrate and one of the film.", "interface_dipole_eV": "How far joining raises the film's levels against the substrate's, from where a common vacuum level puts them."}, "search": ["the learned potential PET-MAD, with D3's dispersion, relaxed 32 placings, and has a work of separation of 0.79 J/m² for this one", "PrNbO₄ ends, before relaxing and in one cell of its face, in PrO, O at 0.5 Å, O at 0.8 Å, NbO at 1.4 Å", "SrCl₂ ends, before relaxing and in one cell of its face, in SrCl₂, SrCl₂ at 2.5 Å", "the potential has no spin, and was given La in place of Pr"], "other_endings": [], "bonding": "shortest distance across 2.38 Å (Sr–O, the film's atom first); contacts within 1.17 times their covalent radii and 0.7 Å of both atoms' shortest: Sr–O 7.1 per nm² at 2.38–2.58 Å, Cl–Pr 7.1 per nm² at 2.86–3.44 Å", "structure": {"cell_A": [[2.778, 6.314, 0.0], [-12.792, 6.314, 0.0], [0.0, 0.0, 53.76]], "symbols": "Pr O O O Nb O O Nb O O O Pr Pr O O O Nb O O Nb O O O Pr Pr O O O Nb O O Nb O O O Pr Pr O O O Nb O O Nb O O O Pr Pr O O O Nb O O Nb O O O Pr Pr O O O Nb O O Nb O O O Pr Pr O O O Nb O O Nb O O O Pr Pr O O O Nb O O Nb O O O Pr Pr O O O Nb O O Nb O O O Pr Pr O O O Nb O O Nb O O O Pr Pr O O O Nb O O Nb O O O Pr Pr O O O Nb O O Nb O O O Pr Sr Cl Cl Sr Cl Cl Sr Cl Cl Sr Cl Cl Sr Cl Cl Sr Cl Cl Sr Cl Cl Sr Cl Cl Sr Cl Cl Sr Cl Cl Sr Cl Cl Sr Cl Cl Sr Cl Cl Sr Cl Cl Sr Cl Cl Sr Cl Cl Sr Cl Cl Sr Cl Cl Sr Cl Cl Sr Cl Cl Sr Cl Cl Sr Cl Cl Sr Cl Cl Sr Cl Cl", "substrate_atoms": 144, "positions_from_the_learned_potential_A": [[-7.73, 4.46, 7.77], [-6.18, 6.34, 7.45], [-4.08, 8.6, 8.08], [-6.61, 9.22, 8.4], [-5.22, 7.24, 8.72], [-9.08, 5.9, 9.03], [-8.97, 10.77, 9.68], [-7.75, 9.33, 9.9], [-6.3, 7.39, 10.31], [-3.65, 8.08, 10.83], [-6.6, 10.05, 11.15], [-7.99, 5.82, 11.25], [-5.39, 8.45, 12.55], [-9.18, 10.49, 12.62], [-9.65, 6.17, 13.04], [-7.06, 6.85, 13.36], [-7.98, 11.17, 13.86], [-6.79, 9.77, 14.11], [-4.17, 8.42, 14.66], [-2.98, 7.03, 14.91], [-9.09, 11.35, 15.4], [-9.27, 5.71, 15.73], [-6.97, 7.7, 16.15], [-5.57, 9.74, 16.21], [-10.94, 6.07, 17.49], [-4.35, 8.12, 17.55], [-7.24, 10.11, 17.97], [-7.42, 4.47, 18.3], [-8.35, 8.79, 18.79], [-7.15, 7.4, 19.04], [-9.73, 6.04, 19.59], [-8.53, 4.65, 19.84], [-4.27, 8.97, 20.34], [-6.86, 9.64, 20.66], [-7.35, 5.32, 21.09], [-5.94, 7.36, 21.19], [-8.55, 10.01, 22.47], [-9.91, 5.75, 22.58], [-7.59, 7.74, 23.03], [-4.99, 8.39, 23.28], [-3.58, 6.45, 23.81], [-7.54, 5.02, 24.08], [-7.43, 9.94, 24.64], [-6.18, 8.52, 24.81], [-4.77, 6.56, 25.25], [-7.17, 7.23, 25.71], [-5.11, 9.28, 26.13], [-8.77, 11.34, 26.04], [-10.14, 10.78, 7.77], [-11.37, 6.34, 7.45], [-9.27, 8.6, 8.08], [0.99, 2.91, 8.4], [-10.41, 7.24, 8.72], [1.3, 5.9, 9.03], [-1.37, 4.45, 9.68], [-0.15, 3.01, 9.9], [-11.49, 7.39, 10.31], [-8.84, 8.08, 10.83], [1.0, 3.74, 11.15], [2.39, 5.82, 11.25], [-10.58, 8.45, 12.55], [-1.58, 4.18, 12.62], [0.73, 6.17, 13.04], [-12.25, 6.85, 13.36], [-0.38, 4.85, 13.86], [0.81, 3.46, 14.11], [-9.36, 8.42, 14.66], [-8.17, 7.03, 14.91], [-1.49, 5.03, 15.4], [1.11, 5.71, 15.73], [-12.16, 7.7, 16.15], [-10.76, 9.74, 16.21], [-0.56, 6.07, 17.49], [-9.54, 8.12, 17.55], [0.36, 3.8, 17.97], [-9.84, 10.78, 18.3], [-0.75, 2.48, 18.79], [0.45, 1.08, 19.04], [0.65, 6.04, 19.59], [1.85, 4.65, 19.84], [-9.46, 8.97, 20.34], [0.74, 3.33, 20.66], [-9.74, 11.62, 21.08], [-11.14, 7.36, 21.2], [-0.94, 3.69, 22.47], [0.47, 5.73, 22.57], [-0.06, 1.41, 22.9], [-10.21, 8.39, 23.37], [-8.75, 6.43, 23.86], [-10.01, 11.31, 24.05], [0.18, 3.62, 24.68], [-11.33, 8.59, 24.91], [-9.85, 6.55, 25.37], [0.37, 0.9, 25.52], [-10.24, 9.29, 26.25], [-1.29, 4.98, 26.07], [-2.54, 4.46, 7.77], [-0.99, 6.34, 7.45], [-1.67, 2.29, 8.08], [-4.2, 2.91, 8.4], [-0.03, 7.24, 8.72], [-3.89, 5.9, 9.03], [-6.56, 4.45, 9.68], [-5.34, 3.01, 9.9], [-1.11, 7.39, 10.31], [-1.24, 1.77, 10.83], [-4.19, 3.74, 11.15], [-2.8, 5.82, 11.25], [-2.98, 2.14, 12.55], [-6.77, 4.18, 12.62], [-4.46, 6.17, 13.04], [-1.87, 6.85, 13.36], [-5.57, 4.85, 13.86], [-4.38, 3.46, 14.11], [-1.76, 2.11, 14.66], [-0.56, 0.72, 14.91], [-6.68, 5.03, 15.4], [-4.08, 5.71, 15.73], [-1.78, 7.7, 16.15], [-3.16, 3.43, 16.21], [-5.75, 6.07, 17.49], [-1.94, 1.8, 17.55], [-4.83, 3.8, 17.97], [-2.23, 4.47, 18.3], [-3.16, 8.79, 18.79], [-1.96, 7.4, 19.04], [-4.54, 6.04, 19.59], [-3.34, 4.65, 19.84], [-1.86, 2.66, 20.34], [-4.45, 3.33, 20.66], [-2.14, 5.31, 21.08], [-0.74, 7.35, 21.19], [-6.12, 3.7, 22.46], [-4.71, 5.74, 22.51], [-2.41, 7.74, 22.95], [-2.6, 2.05, 23.32], [1.61, 6.46, 23.85], [-2.42, 4.98, 24.02], [-5.02, 3.59, 24.66], [-3.78, 2.18, 24.82], [0.45, 6.55, 25.34], [-2.11, 7.16, 25.54], [-2.69, 2.93, 26.12], [-6.36, 4.88, 26.1], [-2.3, 8.49, 45.97], [-2.22, 2.67, 46.31], [-0.9, 5.9, 46.31], [-1.56, 4.28, 43.82], [-2.96, 6.92, 43.66], [-4.42, 3.76, 43.65], [-2.3, 8.49, 41.17], [-2.21, 2.72, 41.17], [-0.91, 5.84, 41.17], [-1.56, 4.28, 38.64], [-2.95, 6.93, 38.64], [-4.43, 3.74, 38.64], [-2.3, 8.49, 36.11], [-2.21, 2.72, 36.11], [-0.91, 5.84, 36.11], [-1.56, 4.28, 33.58], [-2.95, 6.93, 33.58], [-4.43, 3.74, 33.58], [-2.35, 8.58, 31.21], [-2.16, 2.84, 30.99], [-0.79, 6.18, 30.4], [-2.44, 1.86, 28.19], [-3.68, 5.34, 27.97], [-2.62, 8.84, 28.35], [-6.57, 10.6, 45.97], [-6.48, 4.78, 46.31], [-5.17, 8.0, 46.31], [-5.82, 6.39, 43.82], [-7.22, 9.02, 43.66], [-8.69, 5.86, 43.65], [-6.56, 10.6, 41.17], [-6.47, 4.83, 41.17], [-5.17, 7.95, 41.17], [-5.82, 6.39, 38.64], [-7.21, 9.04, 38.64], [-8.69, 5.84, 38.64], [-6.56, 10.6, 36.11], [-6.47, 4.83, 36.11], [-5.17, 7.95, 36.11], [-5.82, 6.39, 33.58], [-7.21, 9.04, 33.58], [-8.69, 5.84, 33.58], [-6.48, 10.69, 31.07], [-6.41, 4.83, 31.16], [-5.23, 8.02, 30.89], [-5.28, 7.73, 27.98], [-7.48, 9.8, 28.34], [-7.99, 6.15, 28.48], [1.96, 6.39, 45.97], [-10.74, 6.88, 46.31], [-9.43, 10.11, 46.31], [-10.09, 8.49, 43.82], [1.3, 4.81, 43.66], [-0.16, 1.65, 43.65], [1.96, 6.39, 41.17], [-10.73, 6.93, 41.17], [-9.44, 10.05, 41.17], [-10.08, 8.49, 38.64], [1.31, 4.83, 38.64], [-0.17, 1.63, 38.64], [1.96, 6.39, 36.11], [-10.73, 6.93, 36.11], [-9.44, 10.05, 36.11], [-10.08, 8.49, 33.58], [1.31, 4.83, 33.58], [-0.17, 1.63, 33.58], [1.98, 6.34, 31.24], [-10.75, 6.92, 30.97], [-9.5, 10.01, 31.04], [-10.05, 8.39, 28.49], [0.02, 3.37, 28.23], [2.45, 6.1, 28.4]], "relaxed_positions_A": [[-7.73, 4.46, 7.77], [-6.18, 6.34, 7.45], [-4.08, 8.6, 8.08], [-6.61, 9.22, 8.4], [-5.22, 7.24, 8.72], [-9.08, 5.9, 9.03], [-8.97, 10.77, 9.68], [-7.75, 9.33, 9.9], [-6.3, 7.39, 10.31], [-3.65, 8.08, 10.83], [-6.6, 10.05, 11.15], [-7.99, 5.82, 11.25], [-5.39, 8.45, 12.55], [-9.18, 10.49, 12.62], [-9.65, 6.17, 13.04], [-7.06, 6.85, 13.36], [-7.98, 11.17, 13.86], [-6.79, 9.77, 14.11], [-4.17, 8.42, 14.66], [-2.98, 7.03, 14.91], [-9.09, 11.35, 15.4], [-9.27, 5.71, 15.73], [-6.97, 7.7, 16.15], [-5.57, 9.74, 16.21], [-10.94, 6.07, 17.49], [-4.35, 8.12, 17.55], [-7.24, 10.11, 17.97], [-7.42, 4.47, 18.3], [-8.35, 8.79, 18.79], [-7.15, 7.4, 19.04], [-9.73, 6.04, 19.59], [-8.53, 4.65, 19.84], [-4.27, 8.97, 20.34], [-6.86, 9.64, 20.66], [-7.34, 5.33, 21.07], [-5.95, 7.38, 21.15], [-8.54, 10.03, 22.41], [-9.95, 5.78, 22.51], [-7.66, 7.78, 22.84], [-5.03, 8.43, 23.23], [-3.58, 6.49, 23.75], [-7.61, 5.05, 23.93], [-7.36, 9.98, 24.55], [-6.13, 8.57, 24.78], [-4.79, 6.68, 25.23], [-7.32, 7.26, 25.45], [-4.97, 9.32, 26.04], [-8.71, 11.28, 25.96], [-10.14, 10.78, 7.77], [-11.37, 6.34, 7.45], [-9.27, 8.6, 8.08], [0.99, 2.91, 8.4], [-10.41, 7.24, 8.72], [1.3, 5.9, 9.03], [-1.37, 4.45, 9.68], [-0.15, 3.01, 9.9], [-11.49, 7.39, 10.31], [-8.84, 8.08, 10.83], [1.0, 3.74, 11.15], [2.39, 5.82, 11.25], [-10.58, 8.45, 12.55], [-1.58, 4.18, 12.62], [0.73, 6.17, 13.04], [-12.25, 6.85, 13.36], [-0.38, 4.85, 13.86], [0.81, 3.46, 14.11], [-9.36, 8.42, 14.66], [-8.17, 7.03, 14.91], [-1.49, 5.03, 15.4], [1.11, 5.71, 15.73], [-12.16, 7.7, 16.15], [-10.76, 9.74, 16.21], [-0.56, 6.07, 17.49], [-9.54, 8.12, 17.55], [0.36, 3.8, 17.97], [-9.84, 10.78, 18.3], [-0.75, 2.48, 18.79], [0.45, 1.08, 19.04], [0.65, 6.04, 19.59], [1.85, 4.65, 19.84], [-9.46, 8.97, 20.34], [0.74, 3.33, 20.66], [-9.76, 11.65, 21.09], [-11.14, 7.38, 21.16], [-0.93, 3.7, 22.46], [0.44, 5.75, 22.56], [-0.06, 1.41, 22.91], [-10.24, 8.46, 23.3], [-8.77, 6.51, 23.76], [-10.01, 11.32, 24.01], [0.2, 3.62, 24.67], [-11.31, 8.57, 24.89], [-9.96, 6.63, 25.25], [0.27, 0.93, 25.6], [-10.2, 9.27, 26.18], [-1.28, 5.04, 26.03], [-2.54, 4.46, 7.77], [-0.99, 6.34, 7.45], [-1.67, 2.29, 8.08], [-4.2, 2.91, 8.4], [-0.03, 7.24, 8.72], [-3.89, 5.9, 9.03], [-6.56, 4.45, 9.68], [-5.34, 3.01, 9.9], [-1.11, 7.39, 10.31], [-1.24, 1.77, 10.83], [-4.19, 3.74, 11.15], [-2.8, 5.82, 11.25], [-2.98, 2.14, 12.55], [-6.77, 4.18, 12.62], [-4.46, 6.17, 13.04], [-1.87, 6.85, 13.36], [-5.57, 4.85, 13.86], [-4.38, 3.46, 14.11], [-1.76, 2.11, 14.66], [-0.56, 0.72, 14.91], [-6.68, 5.03, 15.4], [-4.08, 5.71, 15.73], [-1.78, 7.7, 16.15], [-3.16, 3.43, 16.21], [-5.75, 6.07, 17.49], [-1.94, 1.8, 17.55], [-4.83, 3.8, 17.97], [-2.23, 4.47, 18.3], [-3.16, 8.79, 18.79], [-1.96, 7.4, 19.04], [-4.54, 6.04, 19.59], [-3.34, 4.65, 19.84], [-1.86, 2.66, 20.34], [-4.45, 3.33, 20.66], [-2.14, 5.32, 21.09], [-0.75, 7.37, 21.15], [-6.13, 3.72, 22.42], [-4.74, 5.76, 22.5], [-2.44, 7.76, 22.89], [-2.64, 2.12, 23.25], [1.62, 6.45, 23.81], [-2.41, 5.05, 23.97], [-5.01, 3.66, 24.62], [-3.79, 2.26, 24.77], [0.42, 6.61, 25.32], [-2.21, 7.27, 25.52], [-2.61, 2.98, 26.0], [-6.49, 5.1, 25.99], [-1.82, 8.09, 45.92], [-1.73, 2.26, 46.25], [-0.42, 5.49, 46.26], [-1.08, 3.88, 43.76], [-2.48, 6.51, 43.6], [-3.94, 3.35, 43.6], [-1.82, 8.08, 41.11], [-1.72, 2.31, 41.11], [-0.43, 5.43, 41.11], [-1.07, 3.87, 38.58], [-2.47, 6.52, 38.58], [-3.95, 3.33, 38.58], [-1.82, 8.08, 36.05], [-1.72, 2.31, 36.05], [-0.43, 5.43, 36.05], [-1.07, 3.87, 33.52], [-2.47, 6.52, 33.53], [-3.95, 3.33, 33.53], [-1.75, 8.1, 31.12], [-1.67, 2.22, 30.64], [-0.43, 5.43, 31.18], [-1.44, 1.48, 27.41], [-4.23, 4.81, 27.78], [-1.3, 7.04, 28.39], [-6.08, 10.19, 45.92], [-6.0, 4.37, 46.25], [-4.68, 7.59, 46.26], [-5.34, 5.98, 43.76], [-6.74, 8.61, 43.6], [-8.2, 5.46, 43.6], [-6.08, 10.19, 41.11], [-5.99, 4.42, 41.11], [-4.69, 7.54, 41.11], [-5.34, 5.98, 38.58], [-6.73, 8.63, 38.58], [-8.21, 5.43, 38.58], [-6.08, 10.19, 36.05], [-5.99, 4.42, 36.05], [-4.69, 7.54, 36.05], [-5.34, 5.98, 33.52], [-6.73, 8.63, 33.53], [-8.21, 5.43, 33.53], [-6.02, 10.39, 30.78], [-5.89, 4.47, 31.07], [-4.6, 7.81, 30.29], [-3.93, 7.62, 27.39], [-7.36, 9.62, 28.0], [-7.9, 5.86, 28.41], [2.44, 5.98, 45.92], [-10.26, 6.47, 46.25], [-8.95, 9.7, 46.26], [-9.6, 8.09, 43.76], [1.79, 4.4, 43.6], [0.32, 1.25, 43.6], [2.45, 5.98, 41.11], [-10.25, 6.52, 41.11], [-8.95, 9.64, 41.11], [-9.6, 8.08, 38.58], [1.8, 4.42, 38.58], [0.32, 1.23, 38.58], [2.45, 5.98, 36.05], [-10.25, 6.52, 36.05], [-8.95, 9.64, 36.05], [-9.6, 8.08, 33.52], [1.8, 4.42, 33.53], [0.32, 1.23, 33.53], [2.38, 5.97, 31.22], [-10.26, 6.63, 31.03], [-9.02, 9.69, 30.94], [-9.76, 8.15, 28.37], [0.29, 3.73, 28.07], [3.38, 6.11, 28.49]], "largest_force_eV_per_A": 0.033}, "notes_on_the_results": {"warnings": ["The joined cell has rearranged, moving an atom of Sr in SrCl₂ by 2.6 Å, and another search could end elsewhere.", "The crystals have begun to react or mix, and the values include that. These atoms have lost at least half of their shortest bonds to their own crystal, and are bonded to the other: 1 Cl of SrCl₂ (from Sr to Pr) and 1 Sr of SrCl₂ (from Cl to O)."]}, "run_times": ["structure search with the learned potential PET-MAD and D3 (216 atoms): 481 s on 16 vCPUs (AMD EPYC).", "r²SCAN+rVV10 potentials and edges of a bulk crystal in our DFT code, 2 runs (3 to 12 atoms): 4 to 7 s each on 16 vCPUs (AMD EPYC).", "HSE06 band edges of a bulk crystal in our DFT code (12 atoms): 40 s on 16 vCPUs (AMD EPYC).", "HSE06 band edges of a bulk crystal in our DFT code (3 atoms): 5 s on 16 vCPUs (AMD EPYC).", "r²SCAN+rVV10 relaxation of a slab in our DFT code, 3 runs (72 to 216 atoms): 33 to 1,754 s each on 16 vCPUs (Intel Xeon).", "r²SCAN+rVV10 single point of a slab in our DFT code, 3 runs (72 to 216 atoms): 79 to 486 s each on 16 vCPUs (Intel Xeon)."]}